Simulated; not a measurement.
{"formula": "PtIn4Ga", "space_group": "I4_1/amd", "property": "orbital make-up of the electronic states", "method": {"name": "r²SCAN, with Löwdin's projections of the states", "program": "our DFT code", "known_error": "In our tests on 61 crystals, our DFT code and VASP agreed within 0.05 eV on a centre and 1 point on a share nine times in ten, but another choice of orbitals often changes a share by 10 to 60% of itself, and typically moves a centre by 0.1 eV, or by 0.3 for an early metal's d and 0.7 for a metal's p."}, "notes": ["Our DFT code projects the states on free atoms' orbitals, made orthogonal by Löwdin's method, and our own script averages over energy, so counts and shares are approximate.", "A shell's centre is the mean energy of the middle 80% of its filled states, over all its element's atoms, and its marks are the means around their 10% and 90% points. Its count includes its share of the bonds, so a formally empty shell has one too.", "Energies are from the Fermi level, and states are counted down to −12 eV, or −17 for In 5s, In 5p, Ga 4s and Ga 4p. A shell may have gaps between its marks, so its centre is a mean and needn't be a level. Weight in a distant band can pull a mark far out, and the centre too.", "Densities of states are of both spins, and are converged to about 5%, except beside narrow peaks and in dips. Those at the Fermi level are averaged over about 0.1 eV, so beside a steep edge they take in its tail.", "The rest of the states lies in shells that aren't named, such as most elements' outer s, or in no orbital, as between the atoms. Most metals' empty p shells aren't projected on, so their neighbours' counts and shares take in part of that weight.", "These states are calculated without spin–orbit coupling, which would split In 5p and Pt 5d."], "structure": {"origin_choice": 2, "cell": {"a": 6.511, "c": 13.039}, "sites": [["Pt", "4a", 0, 0.75, 0.125], ["In", "16f", 0.2407, 0, 0], ["Ga", "4b", 0, 0.25, 0.375]], "relaxed_in": "r²SCAN", "starting_structure": "a guess, made by putting other elements into another crystal's structure, and relaxing or resizing it with learned potentials"}, "values": {"filled_shells": {"Pt 5d": {"electrons_per_atom": 9.0, "centre_eV": -3.65, "lower_mark_eV": -5.1, "upper_mark_eV": -2.3}, "In 5s": {"electrons_per_atom": 1.1, "centre_eV": -5.61, "lower_mark_eV": -9.1, "upper_mark_eV": -1.4}, "In 5p": {"electrons_per_atom": 1.8, "centre_eV": -3.76, "lower_mark_eV": -8.3, "upper_mark_eV": -0.7}, "Ga 4s": {"electrons_per_atom": 1.1, "centre_eV": -6.51, "lower_mark_eV": -9.8, "upper_mark_eV": -2.3}, "Ga 4p": {"electrons_per_atom": 2.4, "centre_eV": -3.51, "lower_mark_eV": -7.7, "upper_mark_eV": -0.7}}, "states_at_the_fermi_level_per_eV_per_atom": 0.34, "mean_states_per_eV_per_atom_in_ranges_from_the_fermi_level": {"−1.5 to 0 eV": 0.36, "−0.3 to 0 eV": 0.34, "0 to 0.3 eV": 0.3, "0 to 1.5 eV": 0.33}, "shares_at_the_fermi_level_percent": {"In 5p": 48, "In 5s": 22, "Ga 4p": 14, "Pt 5d": 9, "Ga 4s": 2, "the rest": 5}, "states_at_the_fermi_level_per_eV_per_atom_of_its_element": {"Pt 5d": 0.18, "In 5s": 0.11, "In 5p": 0.24, "Ga 4s": 0.044, "Ga 4p": 0.29}}, "ground_state": {"method": "r²SCAN", "program": "our DFT code", "energy_above_hull_meV_per_atom": 5, "magnetic_order": "none"}, "notes_on_the_results": {"notes": ["Within 1.5 eV of the Fermi level the density of states, per eV and atom and averaged over about 0.1 eV, is highest (0.46) at the upper end of that range. Within 1.5 eV of the Fermi level it is lowest (0.25) at +0.80 eV."]}, "run_times": {"this_property": ["Our DFT code, r²SCAN single point with density of states (12 atoms, 6×6×6 k-mesh, 11×11×11 k-mesh for the density of states): 20 s on 16 vCPUs (AMD EPYC)."]}}